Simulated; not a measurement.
{"formula": "Cs4SrSn3Te9", "space_group": "R3", "property": "Bader charges", "method": {"name": "r²SCAN+rVV10, with Bader's analysis of the density", "program": "our DFT code", "known_error": "In our tests on over 100 crystals, our DFT code's and VASP's mean charges of an element differed by 0.01 e in the median, and by about 0.3 e at most, in perchlorates, where our DFT code's match a calculation with all the electrons."}, "notes": ["Sites are numbered by element in the order of the structure's list, and are given only where an element's atoms differ by 0.05 e or more.", "A Bader charge is not an oxidation state: in a salt it's usually smaller, and in an alloy it also counts how the atoms share the space.", "Our own script averages the atoms' charges, and gives any maximum of the density on a bond between two like atoms of a non-metal or metalloid to those atoms.", "The values leave out spin–orbit coupling.", "The remaining notes are on the crystal's structure and ground state.", "The gap in r²SCAN+rVV10 is typically 20 to 30% too narrow, by our tests."], "structure": {"cell": {"a": 15.466, "c": 10.424}, "sites": [["Cs", "3a", 0, 0, 0], ["Cs", "9b", 0.0067, 0.4455, 0.301], ["Sr", "3a", 0, 0, 0.4497], ["Sn", "9b", 0.0164, 0.5724, 0.9097], ["Te", "9b", 0.0228, 0.1932, 0.2813], ["Te", "9b", 0.0292, 0.5919, 0.6436], ["Te", "9b", 0.1686, 0.1141, 0.6812]], "relaxed_in": "r²SCAN+rVV10", "starting_structure": "a guess, made by putting other elements into another crystal's structure, and relaxing or resizing it with learned potentials"}, "values": {"mean_charges_e": {"Cs": 0.78, "Sr": 1.49, "Sn": 0.78, "Te": -0.77}, "charges_of_unlike_sites_e": {"Te1": -0.86, "Te2": -0.59, "Te3": -0.87}, "mean_basin_volumes_Å3": {"Cs": 41.9, "Sr": 21.3, "Sn": 25.9, "Te": 50.4}}, "ground_state": {"method": "r²SCAN+rVV10", "program": "our DFT code", "energy_above_hull_meV_per_atom": 0, "magnetic_order": "none"}, "run_times": {"this_property": ["Our DFT code, r²SCAN+rVV10 single point with Bader charges (17 atoms, 4×4×4 k-mesh): 31 s on 16 vCPUs (Intel Xeon)."]}}